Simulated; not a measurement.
{"formula": "Li3Tl3PtO8", "space_group": "R-3m", "property": "Bader charges", "method": {"name": "r²SCAN, with Bader's analysis of the density", "program": "our DFT code", "known_error": "In our tests on over 100 crystals, our DFT code's and VASP's mean charges of an element differed by 0.01 e in the median, and by about 0.3 e at most, in perchlorates, where our DFT code's match a calculation with all the electrons."}, "notes": ["Sites are numbered by element in the order of the structure's list, and are given only where an element's atoms differ by 0.05 e or more.", "A Bader charge is not an oxidation state: in a salt it's usually smaller, and in an alloy it also counts how the atoms share the space.", "Our own script averages the atoms' charges, and gives any maximum of the density on a bond between two like atoms of a non-metal or metalloid to those atoms.", "The values leave out spin–orbit coupling.", "The remaining notes are on the crystal's structure and ground state.", "In our tests on compounds of Rh, Ir, Pd, Pt or Au with oxygen or a halogen, the gap in r²SCAN was typically 30 to 50% narrower than HSE06's, which may itself be too wide.", "With spin–orbit coupling a gap in r²SCAN is usually too narrow, so it needn't be nearer the real one than the gap without."], "values": {"mean_charges_e": {"Li": 0.91, "Tl": 1.5, "Pt": 1.6, "O": -1.1}, "charges_of_unlike_sites_e": {"O1": -1.19, "O2": -1.08}, "mean_basin_volumes_Å3": {"Li": 3.4, "Tl": 16.3, "Pt": 12.0, "O": 14.1}}, "structure": {"cell": {"a": 6.588, "c": 14.749}, "sites": [["Li", "9d", 0.5, 0, 0.5], ["Tl", "9e", 0.5, 0, 0], ["Pt", "3a", 0, 0, 0], ["O", "6c", 0, 0, 0.2491], ["O", "18h", 0.146, 0.854, 0.0762]], "relaxed_in": "r²SCAN", "starting_structure": "a guess, made by putting other elements into a known structure and scaling its cell"}, "ground_state": {"method": "r²SCAN", "program": "our DFT code", "energy_above_hull_meV_per_atom": 32, "magnetic_order": "none"}, "run_times": {"this_property": ["Our DFT code, r²SCAN single point with Bader charges (15 atoms, 6×6×6 k-mesh): 23 s on 4 vCPUs (Intel Xeon)."]}}